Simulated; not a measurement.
{"series": "Adsorption of Mo(CO)6 on monoclinic ZrO₂(-111)", "what_changes": "how the surface is ended", "about": "These values are gathered from the members' own records, and the series may have further members that aren't given here. A pair of members is compared in the methods that have both. The methods disagree on it if two put it in opposite orders, each by more than any stated margin, and it's otherwise too close to tell if one is within that margin. Signs are counted likewise. A percentage is null where the mean size is within the margin. Agreement between methods doesn't show that they're right.", "quantities": [{"quantity": "adsorption energy, in eV", "methods_and_checks": ["Plane-wave PAW DFT, with one adsorbate in a periodic slab's cell. A learned potential proposed the poses, r²SCAN+rVV10 relaxed the best, and the other functionals took its lowest structure, which they relaxed again on metals and left as it was elsewhere, so another form may be lower in them. Each value is for the lowest structure found in which the adsorbate stays whole, counted from the clean slab and the free adsorbate, and is negative for binding. A member that reacted in every start, or in effect in its lowest structure, is missing. Reactions weren't searched for and no barrier was calculated, so a member with no remark on a lower product may be only metastable too. Members can also differ in their cell, as each one's coverage shows, and unlike surfaces in their slab's thickness and in how fully they're ended."], "members": [{"member": "bare monoclinic ZrO₂(-111)", "note": "0.8 per nm²; O bonded to the surface's Zr at 2.20 Å; its class is unchecked against measurements", "r²SCAN+rVV10": -1.41, "rev-vdW-DF2": -0.99, "RPBE-D3": -0.55, "HSE06-D3": -1.56, "ωB97M-V": -1.27}, {"member": "fluorinated monoclinic ZrO₂(-111), with 18.0 F per nm²", "note": "0.8 per nm²; O bonded to the surface's Zr at 2.49 Å, with 1 Zr–F bond of the slab opened; counted from a metastable form of the clean slab; its class is unchecked against measurements", "r²SCAN+rVV10": -0.68, "rev-vdW-DF2": -0.46, "RPBE-D3": -0.35, "HSE06-D3": -0.81, "ωB97M-V": -0.72}, {"member": "hydroxylated monoclinic ZrO₂(-111), with 4.5 bridging OH per nm²", "note": "0.8 per nm²; O bonded to the surface's Zr at 2.61 Å; its class is unchecked against measurements", "r²SCAN+rVV10": -0.72, "rev-vdW-DF2": -0.51, "RPBE-D3": -0.5, "HSE06-D3": -0.83, "ωB97M-V": -0.76}], "agreement": {"margin": 0.05, "all methods": {"on_each_member's_sign": {"agree": 3, "disagree": 0}, "on_each_pair's_order": {"agree": 1, "disagree": 0, "too_close_to_tell": 2}}, "rev-vdW-DF2 against r²SCAN+rVV10": {"on_each_member's_sign": {"agree": 3, "disagree": 0}, "on_each_pair's_order": {"agree": 2, "disagree": 0, "too_close_to_tell": 1}, "mean_difference": 0.283, "mean_absolute_difference_as_percent_of_the_mean_size": 30.2, "mean_absolute_difference_in_changes_between_members_as_percent_of_their_mean_size": 28.8}, "RPBE-D3 against r²SCAN+rVV10": {"on_each_member's_sign": {"agree": 3, "disagree": 0}, "on_each_pair's_order": {"agree": 1, "disagree": 0, "too_close_to_tell": 2}, "mean_difference": 0.47, "mean_absolute_difference_as_percent_of_the_mean_size": 50.2, "mean_absolute_difference_in_changes_between_members_as_percent_of_their_mean_size": 87.7}, "HSE06-D3 against r²SCAN+rVV10": {"on_each_member's_sign": {"agree": 3, "disagree": 0}, "on_each_pair's_order": {"agree": 2, "disagree": 0, "too_close_to_tell": 1}, "mean_difference": -0.13, "mean_absolute_difference_as_percent_of_the_mean_size": 13.9, "mean_absolute_difference_in_changes_between_members_as_percent_of_their_mean_size": 5.5}, "ωB97M-V against r²SCAN+rVV10": {"on_each_member's_sign": {"agree": 3, "disagree": 0}, "on_each_pair's_order": {"agree": 2, "disagree": 0, "too_close_to_tell": 1}, "mean_difference": 0.02, "mean_absolute_difference_as_percent_of_the_mean_size": 7.8, "mean_absolute_difference_in_changes_between_members_as_percent_of_their_mean_size": 24.7}}}]}